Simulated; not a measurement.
{"material": "Pa-3 RuTe₂(100) on P4/nmm BaHBr(001)", "family": "junctions of semiconductors and insulators", "design": {"substrate": "BaHBr", "film": "RuTe2", "fit": 1}, "method": "One abrupt interface between two stoichiometric slabs in vacuum, at 0 K, with the film strained to the substrate. Indices are on the axes of each space group's standard setting. Each crystal was relaxed beforehand in r²SCAN+rVV10 in VASP. The learned potential PET-MAD ranked its faces and endings, and with D3 chose the arrangement, and but for magnetic metals and some other magnets set the film's thinning and inner displacements and each slab's far face, which DFT holds as they are. r²SCAN+rVV10 in our DFT code (PAW, 480 eV, dipole correction) relaxed up to 6 Å on each side of the interface, and the same atoms of each slab alone, for up to three pairs of endings. The values are those of the pair with the highest work of separation less the cost of its two cuts, which is the potential's less what the bare slabs gain in DFT. Band edges are those of the unstrained bulk crystals in HSE06, plus any spin–orbit shift from r²SCAN in VASP, lined up by the atoms' potentials in each slab's middle, and followed to the interface along any field there.", "check_against_measurements": {"summary": "The valence offsets were compared with published measurements on 103 pairs, whatever face was measured, and the conduction offsets on 40, many of them derived from measured gaps. They were 0.91 and 0.93 eV off (root mean square). Half of the valence offsets were within 0.38 eV, but 19 missed by over 1 eV, and the worst by 3.9 eV. Sorted afterwards, those with a face that is said to be made neutral by a partly filled plane, or with a warning of a field, did no better than predicting no change, and those with a gap of over 6 eV were about 1.2 eV off. The work and the dipole are unchecked. About a fifth of the library was added after this comparison: most of its magnets, ordered alloys and semimetals, every crystal of over 24 atoms, and those with Pr, Nd or a noble gas.", "properties": {"valence offset": {"bar": "missed, with a mean error in a change of 0.92 eV, against a bar of 0.35 and 1.76 for predicting no change", "least_change_taken_as_resolved": "0.95 eV"}, "conduction offset": {"bar": "missed, with a mean error in a change of 0.70 eV, against a bar of 0.35 and 1.42 for predicting no change", "least_change_taken_as_resolved": "0.95 eV"}}}, "warnings": ["Nothing tests how far the two crystals would react in time, or whether this interface could be grown. Other faces, endings or oxygen contents can give very different values."], "substrate": {"formula": "BaHBr", "space_group": "P4/nmm", "lattice_lengths_A": [4.518, 4.518, 7.338], "face": "(001)", "cells_in_the_ending": 1, "outer_planes_before_relaxing": "Br, Ba at 1.1 Å, H₂ at 2.5 Å", "on_the_relaxed_bare_face": "each element's outermost atom lies at a depth of 0.0 Å for Br, 1.2 Å for Ba and 2.6 Å for H", "hse06_gap_eV": 4.08, "r2scan_rvv10_gap_without_spin_orbit_coupling_eV": 3.44, "spin_orbit_coupling_included": true, "bare_ionisation_energy_eV": 6.39, "bare_electron_affinity_eV": 2.31}, "film": {"formula": "RuTe2", "space_group": "Pa-3", "lattice_lengths_A": [6.417, 6.417, 6.417], "face": "(100)", "cells_in_the_ending": 1, "outer_planes_before_relaxing": "Te₂, Ru₂ at 0.8 Å, Te₂ at 1.6 Å", "on_the_relaxed_bare_face": "each element's outermost atom lies at a depth of 0.0 Å for Te and 0.9 Å for Ru", "note": "The lattice lengths are the unstrained crystal's, and the bare levels the strained film's.", "hse06_gap_eV": 0.7, "r2scan_rvv10_gap_without_spin_orbit_coupling_eV": 0.26, "spin_orbit_coupling_included": true, "bare_ionisation_energy_eV": 5.63, "bare_electron_affinity_eV": 4.93}, "fit": "1 cell of RuTe₂(100) on 2 of BaHBr(001), with [001] along [110], in 40.8 Å² and 78 atoms; the film is strained by −0.4% and −0.4% in the plane and +0.4% along its normal", "values": {"valence_offset_eV": 1.46, "conduction_offset_eV": -1.91, "work_of_separation_J_per_m2": 0.55, "shortest_distance_across_A": 3.02, "interface_dipole_eV": 0.71, "alignment": "straddling (type I), with the lower conduction edge in RuTe₂ and the higher valence edge in RuTe₂"}, "standard_errors": {}, "definitions": {"valence_offset_eV": "The film's valence edge less the substrate's.", "conduction_offset_eV": "The film's conduction edge less the substrate's.", "work_of_separation_J_per_m2": "The energy to part the interface into two relaxed slabs, with the film still strained.", "shortest_distance_across_A": "The shortest distance between an atom of the substrate and one of the film.", "interface_dipole_eV": "How far joining raises the film's levels against the substrate's, from where a common vacuum level puts them."}, "search": ["the learned potential PET-MAD, with D3's dispersion, relaxed 32 placings, and has a work of separation of 0.54 J/m² for this one", "BaHBr ends, before relaxing and in one cell of its face, in Br, Ba at 1.1 Å, H₂ at 2.5 Å", "RuTe₂ ends, before relaxing and in one cell of its face, in Te₂, Ru₂ at 0.8 Å, Te₂ at 1.6 Å"], "other_endings": [], "bonding": "shortest distance across 3.02 Å (Ru–Br, the film's atom first); contacts within 1.17 times their covalent radii and 0.7 Å of both atoms' shortest: Ru–Br 4.9 per nm² at 3.02 Å, Te–Ba 4.9 per nm² at 3.52 Å", "structure": {"cell_A": [[4.518, 4.518, 0.0], [-4.518, 4.518, 0.0], [0.0, 0.0, 56.0]], "symbols": "Br Ba H H Ba Br Br Ba H H Ba Br Br Ba H H Ba Br Br Ba H H Ba Br Br Ba H H Ba Br Br Ba H H Ba Br Te Te Ru Ru Te Te Te Te Ru Ru Te Te Te Te Ru Ru Te Te Te Te Ru Ru Te Te Te Te Ru Ru Te Te Te Te Ru Ru Te Te Te Te Ru Ru Te Te", "substrate_atoms": 36, "positions_from_the_learned_potential_A": [[-2.26, 4.52, 6.51], [0.0, 2.26, 7.68], [0.0, 9.04, 9.1], [2.25, 2.26, 9.1], [-2.26, 4.52, 10.51], [0.0, 2.26, 11.6], [-2.26, 4.52, 13.89], [0.0, 2.26, 14.99], [0.0, 0.0, 16.41], [2.26, 2.26, 16.41], [-2.26, 4.52, 17.84], [0.0, 2.26, 18.94], [-2.26, 4.52, 21.23], [0.0, 2.25, 22.34], [-0.0, 9.03, 23.73], [2.25, 2.25, 23.73], [-2.24, 4.5, 25.16], [0.15, 2.11, 26.3], [2.26, 4.52, 6.51], [0.0, 6.78, 7.68], [0.0, 4.52, 9.1], [2.25, 6.78, 9.1], [2.25, 4.52, 10.51], [0.0, 6.78, 11.6], [2.26, 4.52, 13.89], [0.0, 6.78, 14.99], [0.0, 4.52, 16.41], [-2.26, 2.26, 16.41], [2.26, 4.52, 17.84], [0.0, 6.78, 18.94], [2.26, 4.52, 21.23], [-0.01, 6.78, 22.34], [0.0, 4.51, 23.75], [2.26, 6.78, 23.75], [2.24, 4.54, 25.16], [-0.14, 6.92, 26.29], [1.85, 2.92, 49.49], [-3.86, 4.11, 49.49], [-0.41, 6.46, 48.51], [-0.31, 1.85, 48.5], [1.87, 5.27, 47.92], [-1.5, 4.13, 47.92], [0.77, 1.86, 46.24], [-0.4, 7.54, 46.24], [-2.67, 4.11, 45.44], [1.85, 4.1, 45.44], [-1.55, 1.85, 44.63], [-0.41, 5.22, 44.63], [1.85, 2.96, 43.05], [-3.81, 4.11, 43.05], [-0.41, 6.36, 42.23], [-0.41, 1.85, 42.23], [1.85, 5.25, 41.41], [-1.53, 4.11, 41.4], [0.74, 1.85, 39.83], [-0.41, 7.51, 39.83], [-2.67, 4.11, 39.01], [1.85, 4.11, 39.01], [-1.55, 1.85, 38.19], [-0.41, 5.22, 38.19], [1.85, 2.96, 36.61], [-3.81, 4.11, 36.61], [-0.41, 6.36, 35.79], [-0.41, 1.85, 35.79], [1.85, 5.25, 34.97], [-1.53, 4.11, 34.97], [0.75, 1.86, 33.4], [-0.4, 7.53, 33.39], [-2.66, 4.11, 32.57], [1.85, 4.12, 32.57], [-1.56, 1.85, 31.77], [-0.41, 5.22, 31.77], [1.83, 2.93, 30.15], [-3.85, 4.08, 30.14], [-0.42, 6.29, 29.46], [-0.49, 1.84, 29.46], [1.85, 5.23, 28.6], [-1.55, 4.11, 28.59]], "relaxed_positions_A": [[-2.26, 4.52, 6.51], [0.0, 2.26, 7.68], [0.0, 9.04, 9.1], [2.25, 2.26, 9.1], [-2.26, 4.52, 10.51], [0.0, 2.26, 11.6], [-2.26, 4.52, 13.89], [0.0, 2.26, 14.99], [0.0, 0.0, 16.41], [2.26, 2.26, 16.41], [-2.26, 4.52, 17.84], [0.0, 2.26, 18.94], [-2.26, 4.52, 21.23], [0.0, 2.25, 22.32], [-0.01, 9.03, 23.74], [2.25, 2.25, 23.74], [-2.24, 4.49, 25.16], [0.19, 2.07, 26.46], [2.26, 4.52, 6.51], [0.0, 6.78, 7.68], [0.0, 4.52, 9.1], [2.25, 6.78, 9.1], [2.25, 4.52, 10.51], [0.0, 6.78, 11.6], [2.26, 4.52, 13.89], [0.0, 6.78, 14.99], [0.0, 4.52, 16.41], [-2.26, 2.26, 16.41], [2.26, 4.52, 17.84], [0.0, 6.78, 18.94], [2.26, 4.52, 21.23], [-0.01, 6.78, 22.32], [-0.01, 4.51, 23.75], [2.25, 6.77, 23.75], [2.23, 4.53, 25.16], [-0.18, 6.96, 26.46], [1.87, 2.94, 49.45], [-3.83, 4.13, 49.45], [-0.39, 6.48, 48.47], [-0.29, 1.86, 48.46], [1.89, 5.29, 47.88], [-1.48, 4.15, 47.88], [0.79, 1.87, 46.2], [-0.38, 7.56, 46.2], [-2.65, 4.13, 45.4], [1.87, 4.12, 45.4], [-1.53, 1.87, 44.59], [-0.39, 5.24, 44.59], [1.87, 2.98, 43.01], [-3.79, 4.12, 43.01], [-0.39, 6.38, 42.19], [-0.39, 1.87, 42.19], [1.87, 5.27, 41.37], [-1.51, 4.13, 41.36], [0.76, 1.87, 39.79], [-0.39, 7.53, 39.79], [-2.65, 4.13, 38.97], [1.87, 4.13, 38.97], [-1.53, 1.87, 38.15], [-0.39, 5.24, 38.15], [1.87, 2.98, 36.57], [-3.79, 4.12, 36.57], [-0.39, 6.38, 35.75], [-0.39, 1.87, 35.75], [1.87, 5.27, 34.93], [-1.51, 4.13, 34.93], [0.76, 1.88, 33.35], [-0.39, 7.53, 33.35], [-2.65, 4.14, 32.53], [1.88, 4.13, 32.53], [-1.54, 1.87, 31.72], [-0.39, 5.24, 31.72], [1.85, 2.94, 30.11], [-3.84, 4.11, 30.11], [-0.4, 6.32, 29.41], [-0.46, 1.86, 29.41], [1.88, 5.26, 28.58], [-1.51, 4.14, 28.58]], "largest_force_eV_per_A": 0.066}, "run_times": ["structure search with the learned potential PET-MAD and D3 (78 atoms): 159 s on 16 vCPUs (AMD EPYC).", "r²SCAN+rVV10 potentials and edges of a bulk crystal in our DFT code, 2 runs (6 to 12 atoms): 4 to 9 s each on 16 vCPUs (AMD EPYC).", "HSE06 band edges of a bulk crystal in our DFT code, 2 runs (6 to 12 atoms): 5 to 16 s each on 16 vCPUs (AMD EPYC, Intel Xeon).", "r²SCAN+rVV10 relaxation of a slab in our DFT code, 3 runs (36 to 78 atoms): 32 to 785 s each on 16 vCPUs (Intel Xeon).", "r²SCAN+rVV10 single point of a slab in our DFT code, 3 runs (36 to 78 atoms): 39 to 121 s each on 16 vCPUs (Intel Xeon)."]}